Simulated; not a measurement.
{"material": "R-3m NaRhO₂(10-14) on I-42d AgInTe₂(001)", "family": "junctions of semiconductors and insulators", "design": {"substrate": "AgInTe2", "film": "NaRhO2", "fit": 1}, "method": "One abrupt interface between two stoichiometric slabs in vacuum, at 0 K, with the film strained to the substrate. Each crystal was relaxed beforehand in r²SCAN+rVV10 in VASP. The learned potential PET-MAD ranked its faces and endings, and with D3 chose the arrangement, and but for a ferromagnet set the film's thinning and inner displacements and each slab's far face, which DFT holds as they are. r²SCAN+rVV10 in our DFT code (PAW, 480 eV, dipole correction) relaxed up to 6 Å on each side of the interface, and the same atoms of each slab alone, for up to three pairs of endings. The values are those of the pair with the highest work of separation less what its two cuts cost in the potential. Band edges are those of the unstrained bulk crystals in HSE06, plus any spin–orbit shift from r²SCAN in VASP, lined up by the atoms' potentials in each slab's middle, and followed to the interface along any field there.", "check_against_measurements": {"summary": "The valence offsets were compared with published measurements on 103 pairs, whatever face was measured, and the conduction offsets on 40, many of them derived from measured gaps. They were 0.91 and 0.93 eV off (root mean square). Half of the valence offsets were within 0.38 eV, but 19 missed by over 1 eV, and the worst by 3.9 eV. Sorted afterwards, those with a face that is said to be made neutral by a partly filled plane, or with a warning of a field, did no better than predicting no change, and those with a gap of over 6 eV were about 1.2 eV off. The work and the dipole are unchecked. About a fifth of the library was added after this comparison: most of its magnets, ordered alloys and semimetals, every crystal of over 24 atoms, and those with Pr, Nd or a noble gas.", "properties": {"valence offset": {"bar": "missed, with a mean error in a change of 0.92 eV, against a bar of 0.35 and 1.76 for predicting no change", "least_change_taken_as_resolved": "0.95 eV"}, "conduction offset": {"bar": "missed, with a mean error in a change of 0.70 eV, against a bar of 0.35 and 1.42 for predicting no change", "least_change_taken_as_resolved": "0.95 eV"}}}, "known_limit": "An outer plane is only partly filled on AgInTe₂(001) (which keeps Te of a plane of Te₂). Such a face's bare levels may be far from a real surface's, and so may the line-up where the crystals hardly bond. The comparison with measurements didn't count these among its partly filled polar planes. Our DFT code often warns that a k-mesh, which is shifted off Γ, lacks the crystal's symmetry. For 107 bulk crystals with that warning, the HSE06 gaps were within 0.1 eV of VASP's. Its effect on the slabs is untested.", "warnings": ["Nothing tests whether the two crystals would react, or whether this interface could be grown. Other faces, endings or oxygen contents can give very different values."], "caution": "Some of these results are doubtful; see the notes after them.", "substrate": {"formula": "AgInTe2", "space_group": "I-42d", "lattice_lengths_A": [6.496, 6.496, 12.691], "face": "(001)", "cells_in_the_ending": 1, "outer_planes_before_relaxing": "Te, AgIn at 1.6 Å", "hse06_gap_eV": 0.8, "spin_orbit_coupling_included": true, "bare_ionisation_energy_eV": 5.77, "bare_electron_affinity_eV": 4.97}, "film": {"formula": "NaRhO2", "space_group": "R-3m", "lattice_lengths_A": [3.111, 3.111, 15.156], "face": "(10-14)", "cells_in_the_ending": 1, "outer_planes_before_relaxing": "NaRhO₂, NaRhO₂ at 2.3 Å", "hse06_gap_eV": 3.25, "spin_orbit_coupling_included": true, "bare_ionisation_energy_eV": 5.1, "bare_electron_affinity_eV": 1.85}, "fit": "2 cells of NaRhO₂(10-14) on 1 of AgInTe₂(001), with [1-210] along [100], in 42.2 Å² and 100 atoms; the film is strained by +4.8% and +4.4% in the plane and −1.9% along its normal", "values": {"valence_offset_eV": -1.08, "conduction_offset_eV": 1.37, "work_of_separation_J_per_m2": 0.95, "shortest_distance_across_A": 2.25, "interface_dipole_eV": -1.76, "alignment": "straddling (type I), with the lower conduction edge in AgInTe₂ and the higher valence edge in AgInTe₂"}, "standard_errors": {}, "definitions": {"valence_offset_eV": "The film's valence edge less the substrate's.", "conduction_offset_eV": "The film's conduction edge less the substrate's.", "work_of_separation_J_per_m2": "The energy to part the interface into two relaxed slabs, with the film still strained.", "shortest_distance_across_A": "The shortest distance between an atom of the substrate and one of the film.", "interface_dipole_eV": "How far joining raises the film's levels against the substrate's, from where a common vacuum level puts them."}, "search": ["the learned potential PET-MAD, with D3's dispersion, relaxed 32 placings, and has a work of separation of 1.07 J/m² for this one", "AgInTe₂ ends, before relaxing and in one cell of its face, in Te, AgIn at 1.6 Å", "NaRhO₂ ends, before relaxing and in one cell of its face, in NaRhO₂, NaRhO₂ at 2.3 Å"], "other_endings": [], "bonding": "shortest distance across 2.25 Å (O–Te, the film's atom first); contacts within 1.17 times their covalent radii and 0.7 Å of both atoms' shortest: O–Te 2.4 per nm² at 2.25 Å, Rh–Te 4.7 per nm² at 2.71–2.73 Å, Rh–In 4.7 per nm² at 2.75–2.79 Å", "structure": {"cell_A": [[6.496, 0.0, 0.0], [0.0, 6.496, 0.0], [0.0, 0.0, 56.0]], "symbols": "Te Ag In Te Te Ag In Te Te Ag In Te Te Ag In Te Te Ag In Te Te Ag In Te Te Ag In Te O Na Rh O O Na Rh O O Na Rh O O Na Rh O O Na Rh O O Na Rh O O Na Rh O O Na Rh O O Na Rh O O Na Rh O O Na Rh O O Na Rh O O Na Rh O O Na Rh O O Na Rh O O Na Rh O O Na Rh O O Na Rh O", "substrate_atoms": 28, "positions_from_the_learned_potential_A": [[4.59, 5.43, 7.49], [4.15, 3.6, 9.35], [5.99, 6.09, 9.65], [1.65, 4.73, 10.79], [4.76, 1.65, 11.11], [3.06, 6.34, 12.55], [0.05, 3.26, 12.58], [4.87, 4.9, 14.14], [1.62, 1.6, 14.14], [0.0, 0.0, 15.73], [3.25, 3.25, 15.73], [4.9, 1.62, 17.32], [1.6, 4.87, 17.32], [0.0, 3.25, 18.9], [3.25, 0.0, 18.9], [1.62, 1.65, 20.49], [4.87, 4.84, 20.49], [3.25, 3.25, 22.08], [0.0, 0.0, 22.08], [1.65, 4.87, 23.66], [4.84, 1.62, 23.66], [3.51, 6.32, 25.25], [6.49, 3.27, 25.24], [4.61, 4.42, 26.96], [1.63, 1.45, 26.66], [5.75, 0.29, 27.31], [4.86, 2.18, 29.04], [1.65, 2.95, 29.13], [1.65, 0.94, 48.46], [3.28, 5.48, 48.51], [3.27, 2.22, 48.35], [1.65, 3.58, 48.3], [3.28, 2.51, 46.37], [1.65, 0.54, 46.25], [1.65, 3.85, 46.26], [3.28, 5.18, 46.17], [1.65, 4.12, 44.2], [3.28, 2.21, 44.1], [3.28, 5.46, 44.11], [1.66, 0.31, 44.01], [3.28, 5.73, 42.07], [1.65, 3.84, 41.96], [1.66, 0.59, 41.97], [3.28, 1.95, 41.85], [1.65, 0.87, 39.92], [3.28, 5.48, 39.81], [3.28, 2.23, 39.81], [1.66, 3.58, 39.7], [0.03, 2.51, 37.76], [1.65, 0.62, 37.65], [1.66, 3.86, 37.66], [3.28, 5.22, 37.54], [1.65, 4.13, 35.63], [3.28, 2.23, 35.51], [3.28, 5.47, 35.5], [1.65, 0.31, 35.43], [0.04, 5.73, 33.43], [1.65, 3.92, 33.44], [1.65, 0.59, 33.39], [3.32, 1.92, 33.26], [1.66, 0.85, 31.39], [3.3, 5.51, 31.07], [3.22, 2.19, 31.21], [1.66, 3.57, 31.31], [4.9, 0.94, 48.46], [0.04, 5.48, 48.51], [0.02, 2.22, 48.35], [4.9, 3.58, 48.3], [0.03, 2.51, 46.37], [4.9, 0.54, 46.25], [4.9, 3.85, 46.26], [0.03, 5.18, 46.17], [4.9, 4.12, 44.2], [0.03, 2.21, 44.1], [0.03, 5.46, 44.11], [4.9, 0.31, 44.01], [0.03, 5.73, 42.07], [4.9, 3.84, 41.96], [4.9, 0.59, 41.97], [0.03, 1.95, 41.85], [4.9, 0.87, 39.92], [0.03, 5.48, 39.81], [0.03, 2.23, 39.81], [4.9, 3.58, 39.7], [3.28, 2.51, 37.76], [4.9, 0.62, 37.65], [4.9, 3.86, 37.66], [0.03, 5.22, 37.54], [4.9, 4.12, 35.6], [0.02, 2.23, 35.51], [0.03, 5.47, 35.5], [4.9, 0.31, 35.39], [3.27, 5.73, 33.43], [4.91, 3.86, 33.3], [4.9, 0.57, 33.35], [6.48, 1.92, 33.26], [4.9, 0.86, 31.28], [6.49, 5.51, 31.05], [0.09, 2.19, 31.21], [4.9, 3.51, 30.96]], "relaxed_positions_A": [[4.59, 5.43, 7.49], [4.15, 3.6, 9.35], [5.99, 6.09, 9.65], [1.65, 4.73, 10.79], [4.76, 1.65, 11.11], [3.06, 6.34, 12.55], [0.05, 3.26, 12.58], [4.87, 4.9, 14.14], [1.62, 1.6, 14.14], [0.0, 0.0, 15.73], [3.25, 3.25, 15.73], [4.9, 1.62, 17.32], [1.6, 4.87, 17.32], [0.0, 3.25, 18.9], [3.25, 0.0, 18.9], [1.62, 1.65, 20.49], [4.87, 4.84, 20.49], [3.25, 3.25, 22.08], [0.0, 0.0, 22.08], [1.65, 4.87, 23.66], [4.84, 1.62, 23.66], [3.57, 6.26, 25.24], [6.52, 3.24, 25.27], [4.6, 4.34, 26.96], [1.68, 1.43, 26.7], [5.83, 0.18, 27.24], [4.86, 2.0, 28.99], [1.65, 3.02, 29.11], [1.64, 0.97, 48.46], [3.27, 5.51, 48.52], [3.26, 2.25, 48.35], [1.64, 3.61, 48.3], [3.27, 2.54, 46.38], [1.64, 0.57, 46.25], [1.64, 3.88, 46.26], [3.27, 5.21, 46.18], [1.64, 4.15, 44.2], [3.27, 2.24, 44.11], [3.27, 5.49, 44.12], [1.64, 0.34, 44.01], [3.27, 5.76, 42.08], [1.64, 3.87, 41.97], [1.64, 0.62, 41.97], [3.27, 1.98, 41.86], [1.64, 0.9, 39.92], [3.27, 5.51, 39.81], [3.27, 2.26, 39.82], [1.64, 3.61, 39.7], [0.02, 2.54, 37.77], [1.64, 0.65, 37.66], [1.64, 3.89, 37.66], [3.27, 5.25, 37.55], [1.64, 4.17, 35.63], [3.28, 2.25, 35.51], [3.27, 5.5, 35.51], [1.64, 0.34, 35.42], [0.03, 5.78, 33.45], [1.64, 3.94, 33.43], [1.64, 0.62, 33.37], [3.31, 1.95, 33.24], [1.64, 0.86, 31.37], [3.31, 5.5, 31.04], [3.2, 2.21, 31.18], [1.64, 3.57, 31.29], [4.89, 0.97, 48.46], [0.02, 5.51, 48.52], [0.01, 2.25, 48.35], [4.89, 3.61, 48.3], [0.02, 2.54, 46.38], [4.89, 0.57, 46.25], [4.89, 3.88, 46.26], [0.02, 5.21, 46.18], [4.89, 4.15, 44.2], [0.02, 2.24, 44.11], [0.02, 5.49, 44.12], [4.89, 0.34, 44.01], [0.02, 5.76, 42.08], [4.89, 3.87, 41.97], [4.89, 0.62, 41.97], [0.02, 1.98, 41.86], [4.89, 0.9, 39.92], [0.02, 5.51, 39.81], [0.02, 2.26, 39.82], [4.89, 3.61, 39.7], [3.27, 2.54, 37.77], [4.89, 0.65, 37.66], [4.89, 3.89, 37.66], [0.02, 5.25, 37.55], [4.89, 4.16, 35.61], [0.01, 2.25, 35.51], [0.02, 5.5, 35.51], [4.89, 0.34, 35.39], [3.25, 5.78, 33.45], [4.89, 3.88, 33.3], [4.89, 0.6, 33.34], [6.47, 1.95, 33.25], [4.89, 0.85, 31.27], [6.47, 5.51, 31.02], [0.07, 2.21, 31.19], [4.89, 3.52, 31.01]], "largest_force_eV_per_A": 0.037}, "notes_on_the_results": {"warnings": ["The interface has rearranged, moving an atom of In in AgInTe₂ by 2.1 Å. The work includes that, and another search could end elsewhere."]}, "run_times": ["structure search with the learned potential PET-MAD and D3 (100 atoms): 247 s on 16 vCPUs (AMD EPYC).", "r²SCAN+rVV10 potentials and edges of a bulk crystal in our DFT code, 2 runs (4 to 8 atoms): 4 to 6 s each on 16 vCPUs (AMD EPYC).", "HSE06 band edges of a bulk crystal in our DFT code, 2 runs (4 to 8 atoms): 7 to 16 s each on 16 vCPUs (AMD EPYC).", "r²SCAN+rVV10 relaxation of a slab in our DFT code, 3 runs (28 to 100 atoms): 50 to 448 s each on 16 vCPUs (AMD EPYC).", "r²SCAN+rVV10 single point of a slab in our DFT code, 3 runs (28 to 100 atoms): 33 to 170 s each on 16 vCPUs (AMD EPYC)."]}